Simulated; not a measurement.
{"series": "Adsorption of compounds of Al on α-cristobalite SiO₂(101) with 4.9 NH₂ per nm², beyond DFT", "what_changes": "the ligands", "about": "These values are gathered from the members' own records, and the series may have further members that aren't given here. A pair of members is compared in the methods that have both. The methods disagree on it if two put it in opposite orders, each by more than any stated margin, and it's otherwise too close to tell if one is within that margin. Signs are counted likewise. A percentage is null where the mean size is within the margin. Agreement between methods doesn't show that they're right.", "quantities": [{"quantity": "adsorption energy, in eV", "methods_and_checks": ["Plane-wave PAW DFT, with one adsorbate in a periodic slab's cell. A learned potential proposed the poses, r²SCAN+rVV10 relaxed the best, and the other functionals took its lowest structure, which they relaxed again on metals and left as it was elsewhere, so another form may be lower in them. Each value is for the lowest structure found in which the adsorbate stays whole, counted from the clean slab and the free adsorbate, and is negative for binding. A member that reacted in every start, or in effect in its lowest structure, is missing. Reactions weren't searched for and no barrier was calculated, so a member with no remark on a lower product may be only metastable too. Members can also differ in their cell, as each one's coverage shows, and unlike surfaces in their slab's thickness and in how fully they're ended. The methods beyond DFT are single points on r²SCAN+rVV10's structures. The RPA takes the whole slab and PBEsol's orbitals, and rSE adds renormalised single excitations. A CCSD(T)-corrected value is RPA+rSE's on the slab, or failing that r²SCAN+rVV10's, plus CCSD(T)'s difference from it on a capped cluster."], "members": [{"member": "AlCl3", "note": "0.6 per nm²; Al bonded to the surface's N at 1.94 Å; counted from a metastable form of the clean slab; counted from the monomer, though its vapour can be largely dimers; in r²SCAN+rVV10 its class is unchecked against measurements; in CCSD(T) its class is unchecked against measurements", "CCSD(T)-corrected": -2.25, "RPA+rSE": -2.24, "RPA": -2.15, "r²SCAN+rVV10": -2.33, "rev-vdW-DF2": -2.15, "RPBE-D3": -2.15, "HSE06-D3": -2.44, "ωB97M-V": -2.3}, {"member": "AlMe2Cl", "note": "0.6 per nm²; Al bonded to the surface's N at 2.00 Å, hydrogen-bonded; counted from a metastable form of the clean slab; counted from the monomer, though its vapour can be largely dimers; in r²SCAN+rVV10 its class is unchecked against measurements; in CCSD(T) its class is unchecked against measurements", "CCSD(T)-corrected": -1.72, "RPA+rSE": -1.72, "RPA": -1.62, "r²SCAN+rVV10": -1.8, "rev-vdW-DF2": -1.62, "RPBE-D3": -1.62, "HSE06-D3": -1.86, "ωB97M-V": -1.76}, {"member": "AlMe3", "note": "0.6 per nm²; Al bonded to the surface's N at 2.04 Å; counted from a metastable form of the clean slab; counted from the monomer, though its vapour can be largely dimers; in r²SCAN+rVV10 its class is unchecked against measurements; in CCSD(T) its class is unchecked against measurements", "CCSD(T)-corrected": -1.45, "RPA+rSE": -1.47, "RPA": -1.35, "r²SCAN+rVV10": -1.53, "rev-vdW-DF2": -1.36, "RPBE-D3": -1.38, "HSE06-D3": -1.58, "ωB97M-V": -1.49}], "agreement": {"margin": 0.05, "all methods": {"on_each_member's_sign": {"agree": 3, "disagree": 0}, "on_each_pair's_order": {"agree": 3, "disagree": 0}}, "RPA+rSE against CCSD(T)-corrected": {"on_each_member's_sign": {"agree": 3, "disagree": 0}, "on_each_pair's_order": {"agree": 3, "disagree": 0}, "mean_difference": -0.00333, "mean_absolute_difference_as_percent_of_the_mean_size": 0.6, "mean_absolute_difference_in_changes_between_members_as_percent_of_their_mean_size": 3.7}, "RPA against CCSD(T)-corrected": {"on_each_member's_sign": {"agree": 3, "disagree": 0}, "on_each_pair's_order": {"agree": 3, "disagree": 0}, "mean_difference": 0.1, "mean_absolute_difference_as_percent_of_the_mean_size": 5.5, "mean_absolute_difference_in_changes_between_members_as_percent_of_their_mean_size": 0.0}, "r²SCAN+rVV10 against CCSD(T)-corrected": {"on_each_member's_sign": {"agree": 3, "disagree": 0}, "on_each_pair's_order": {"agree": 3, "disagree": 0}, "mean_difference": -0.08, "mean_absolute_difference_as_percent_of_the_mean_size": 4.4, "mean_absolute_difference_in_changes_between_members_as_percent_of_their_mean_size": 0.0}, "rev-vdW-DF2 against CCSD(T)-corrected": {"on_each_member's_sign": {"agree": 3, "disagree": 0}, "on_each_pair's_order": {"agree": 3, "disagree": 0}, "mean_difference": 0.0967, "mean_absolute_difference_as_percent_of_the_mean_size": 5.4, "mean_absolute_difference_in_changes_between_members_as_percent_of_their_mean_size": 1.3}, "RPBE-D3 against CCSD(T)-corrected": {"on_each_member's_sign": {"agree": 3, "disagree": 0}, "on_each_pair's_order": {"agree": 3, "disagree": 0}, "mean_difference": 0.09, "mean_absolute_difference_as_percent_of_the_mean_size": 5.0, "mean_absolute_difference_in_changes_between_members_as_percent_of_their_mean_size": 3.8}, "HSE06-D3 against CCSD(T)-corrected": {"on_each_member's_sign": {"agree": 3, "disagree": 0}, "on_each_pair's_order": {"agree": 3, "disagree": 0}, "mean_difference": -0.153, "mean_absolute_difference_as_percent_of_the_mean_size": 8.5, "mean_absolute_difference_in_changes_between_members_as_percent_of_their_mean_size": 7.5}, "ωB97M-V against CCSD(T)-corrected": {"on_each_member's_sign": {"agree": 3, "disagree": 0}, "on_each_pair's_order": {"agree": 3, "disagree": 0}, "mean_difference": -0.0433, "mean_absolute_difference_as_percent_of_the_mean_size": 2.4, "mean_absolute_difference_in_changes_between_members_as_percent_of_their_mean_size": 1.2}}}]}